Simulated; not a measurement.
{"series": "The 180° wall on (21-30), an IDB* with a kink every 2½ cells, whose step moves those kinks, in AlN with about 42% of its Al replaced, in arrangement 2", "what_changes": "the guests", "about": "These values are gathered from the members' own records, and the series may have further members that aren't given here. A pair of members is compared in the methods that have both. The methods disagree on it if two put it in opposite orders, each by more than any stated margin, and it's otherwise too close to tell if one is within that margin. Signs are counted likewise. A percentage is null where the mean size is within the margin. Agreement between methods doesn't show that they're right.", "quantities": [{"quantity": "the wall's energy, in mJ/m²", "methods_and_checks": ["Plane-wave PAW DFT at 0 K in the DFT code. The structures are r²SCAN+rVV10's, and the other methods are single points on those, scaled to their own lattices. No directly measured wall energy was found to check these against."], "members": [{"member": "Ga", "r²SCAN+rVV10": 336.0, "r²SCAN": 319.0, "PBEsol": 321.0, "LDA": 341.0, "HSE06": 318.0}, {"member": "Sc", "r²SCAN+rVV10": 190.0, "r²SCAN": 183.0, "PBEsol": 178.0, "LDA": 187.0, "HSE06": 178.0}], "agreement": {"margin": 10.0, "all methods": {"on_each_member's_sign": {"agree": 2, "disagree": 0}, "on_each_pair's_order": {"agree": 1, "disagree": 0}}, "r²SCAN against r²SCAN+rVV10": {"on_each_member's_sign": {"agree": 2, "disagree": 0}, "on_each_pair's_order": {"agree": 1, "disagree": 0}, "mean_difference": -12.0, "mean_absolute_difference_as_percent_of_the_mean_size": 4.6, "mean_absolute_difference_in_changes_between_members_as_percent_of_their_mean_size": 6.8}, "PBEsol against r²SCAN+rVV10": {"on_each_member's_sign": {"agree": 2, "disagree": 0}, "on_each_pair's_order": {"agree": 1, "disagree": 0}, "mean_difference": -13.5, "mean_absolute_difference_as_percent_of_the_mean_size": 5.1, "mean_absolute_difference_in_changes_between_members_as_percent_of_their_mean_size": 2.1}, "LDA against r²SCAN+rVV10": {"on_each_member's_sign": {"agree": 2, "disagree": 0}, "on_each_pair's_order": {"agree": 1, "disagree": 0}, "mean_difference": 1.0, "mean_absolute_difference_as_percent_of_the_mean_size": 1.5, "mean_absolute_difference_in_changes_between_members_as_percent_of_their_mean_size": 5.5}, "HSE06 against r²SCAN+rVV10": {"on_each_member's_sign": {"agree": 2, "disagree": 0}, "on_each_pair's_order": {"agree": 1, "disagree": 0}, "mean_difference": -15.0, "mean_absolute_difference_as_percent_of_the_mean_size": 5.7, "mean_absolute_difference_in_changes_between_members_as_percent_of_their_mean_size": 4.1}}}]}